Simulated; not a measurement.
{"series": "Ordered monolayers: R–COOH → RCOO* + ½ H₂; bare TiN(100); 2.80 molecules per nm²", "what_changes": "the tail", "about": "These values are gathered from the members' own records, and the series may have further members that aren't given here. A pair of members is compared in the methods that have both. The methods disagree on it if two put it in opposite orders, each by more than any stated margin, and it's otherwise too close to tell if one is within that margin. Signs are counted likewise. A percentage is null where the mean size is within the margin. Agreement between methods doesn't show that they're right.", "quantities": [{"quantity": "the energy of the equation, per molecule, in eV", "methods_and_checks": ["Plane-wave PAW DFT in VASP 6.6.1, at 0 K with no vibrations. rev-vdW-DF2 relaxed the structures, and r²SCAN+rVV10, optB88-vdW and BEEF-vdW are single points on those. These calculations missed our marks against measured monolayers, as their changes of work function are off by 69 to 87%, mostly too negative, and their energies are unchecked. A second, harder search of 55 random layers found a packing over 0.1 eV lower for 3 of them, by up to 0.3 eV (16%). It moved their changes of work function, which depend strongly on the packing, by about 0.14 eV (12%) on average, and by up to 1.6 eV."], "members": [{"member": "R = 1H,1H,2H,2H-perfluorohexyl", "rev-vdW-DF2": -2.57, "r²SCAN+rVV10": -2.9, "optB88-vdW": -2.97, "BEEF-vdW": -2.47}, {"member": "R = pentafluorophenyl", "rev-vdW-DF2": -2.61, "r²SCAN+rVV10": -2.96, "optB88-vdW": -2.95, "BEEF-vdW": -2.42}, {"member": "R = 1H,1H,2H,2H-perfluorodecyl", "rev-vdW-DF2": -2.83, "r²SCAN+rVV10": -3.21, "optB88-vdW": -3.44, "BEEF-vdW": -2.87}], "agreement": {"margin": 0.1, "all methods": {"on_each_member's_sign": {"agree": 3, "disagree": 0}, "on_each_pair's_order": {"agree": 2, "disagree": 0, "too_close_to_tell": 1}}, "r²SCAN+rVV10 against rev-vdW-DF2": {"on_each_member's_sign": {"agree": 3, "disagree": 0}, "on_each_pair's_order": {"agree": 2, "disagree": 0, "too_close_to_tell": 1}, "mean_difference": -0.353, "mean_absolute_difference_as_percent_of_the_mean_size": 13.2, "mean_absolute_difference_in_changes_between_members_as_percent_of_their_mean_size": 19.2}, "optB88-vdW against rev-vdW-DF2": {"on_each_member's_sign": {"agree": 3, "disagree": 0}, "on_each_pair's_order": {"agree": 2, "disagree": 0, "too_close_to_tell": 1}, "mean_difference": -0.45, "mean_absolute_difference_as_percent_of_the_mean_size": 16.9, "mean_absolute_difference_in_changes_between_members_as_percent_of_their_mean_size": 103.8}, "BEEF-vdW against rev-vdW-DF2": {"on_each_member's_sign": {"agree": 3, "disagree": 0}, "on_each_pair's_order": {"agree": 2, "disagree": 0, "too_close_to_tell": 1}, "mean_difference": 0.0833, "mean_absolute_difference_as_percent_of_the_mean_size": 4.1, "mean_absolute_difference_in_changes_between_members_as_percent_of_their_mean_size": 88.5}}}, {"quantity": "the change of work function, in eV", "methods_and_checks": ["Plane-wave PAW DFT in VASP 6.6.1, at 0 K with no vibrations. rev-vdW-DF2 relaxed the structures, and r²SCAN+rVV10, optB88-vdW and BEEF-vdW are single points on those. These calculations missed our marks against measured monolayers, as their changes of work function are off by 69 to 87%, mostly too negative, and their energies are unchecked. A second, harder search of 55 random layers found a packing over 0.1 eV lower for 3 of them, by up to 0.3 eV (16%). It moved their changes of work function, which depend strongly on the packing, by about 0.14 eV (12%) on average, and by up to 1.6 eV."], "members": [{"member": "R = 1H,1H,2H,2H-perfluorohexyl", "rev-vdW-DF2": 0.74, "r²SCAN+rVV10": 0.84, "optB88-vdW": 0.77, "BEEF-vdW": 0.88}, {"member": "R = pentafluorophenyl", "rev-vdW-DF2": 1.14, "r²SCAN+rVV10": 1.23, "optB88-vdW": 1.18, "BEEF-vdW": 1.28}, {"member": "R = 1H,1H,2H,2H-perfluorodecyl", "rev-vdW-DF2": 0.86, "r²SCAN+rVV10": 0.96, "optB88-vdW": 0.9, "BEEF-vdW": 1.0}], "agreement": {"margin": 0.3, "all methods": {"on_each_member's_sign": {"agree": 3, "disagree": 0}, "on_each_pair's_order": {"agree": 1, "disagree": 0, "too_close_to_tell": 2}}, "r²SCAN+rVV10 against rev-vdW-DF2": {"on_each_member's_sign": {"agree": 3, "disagree": 0}, "on_each_pair's_order": {"agree": 1, "disagree": 0, "too_close_to_tell": 2}, "mean_difference": 0.0967, "mean_absolute_difference_as_percent_of_the_mean_size": 10.6, "mean_absolute_difference_in_changes_between_members_as_percent_of_their_mean_size": null}, "optB88-vdW against rev-vdW-DF2": {"on_each_member's_sign": {"agree": 3, "disagree": 0}, "on_each_pair's_order": {"agree": 1, "disagree": 0, "too_close_to_tell": 2}, "mean_difference": 0.0367, "mean_absolute_difference_as_percent_of_the_mean_size": 4.0, "mean_absolute_difference_in_changes_between_members_as_percent_of_their_mean_size": null}, "BEEF-vdW against rev-vdW-DF2": {"on_each_member's_sign": {"agree": 3, "disagree": 0}, "on_each_pair's_order": {"agree": 1, "disagree": 0, "too_close_to_tell": 2}, "mean_difference": 0.14, "mean_absolute_difference_as_percent_of_the_mean_size": 15.3, "mean_absolute_difference_in_changes_between_members_as_percent_of_their_mean_size": null}}}]}